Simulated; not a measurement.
{"material": "F-43m AlSb(111)B on R-3c Ga₂O₃(0001)", "family": "junctions of semiconductors and insulators", "design": {"substrate": "Ga2O3 R-3c", "film": "AlSb", "fit": 1}, "method": "One abrupt interface between two stoichiometric slabs in vacuum, at 0 K, with the film strained to the substrate. Indices are on the axes of each space group's standard setting. Each crystal was relaxed beforehand in r²SCAN+rVV10 in VASP. The learned potential PET-MAD ranked its faces and endings, and with D3 chose the arrangement, and but for magnetic metals and some other magnets set the film's thinning and inner displacements and each slab's far face, which DFT holds as they are. r²SCAN+rVV10 in our DFT code (PAW, 480 eV, dipole correction) relaxed up to 6 Å on each side of the interface, and the same atoms of each slab alone, for up to three pairs of endings. The values are those of the pair with the highest work of separation less the cost of its two cuts, which is the potential's less what the bare slabs gain in DFT. Band edges are those of the unstrained bulk crystals in HSE06, plus any spin–orbit shift from r²SCAN in VASP, lined up by the atoms' potentials in each slab's middle, and followed to the interface along any field there.", "check_against_measurements": {"summary": "The valence offsets were compared with published measurements on 103 pairs, whatever face was measured, and the conduction offsets on 40, many of them derived from measured gaps. They were 0.91 and 0.93 eV off (root mean square). Half of the valence offsets were within 0.38 eV, but 19 missed by over 1 eV, and the worst by 3.9 eV. Sorted afterwards, those with a face that is said to be made neutral by a partly filled plane, or with a warning of a field, did no better than predicting no change, and those with a gap of over 6 eV were about 1.2 eV off. The work and the dipole are unchecked. About a fifth of the library was added after this comparison: most of its magnets, ordered alloys and semimetals, every crystal of over 24 atoms, and those with Pr, Nd or a noble gas.", "properties": {"valence offset": {"bar": "missed, with a mean error in a change of 0.92 eV, against a bar of 0.35 and 1.76 for predicting no change", "least_change_taken_as_resolved": "0.95 eV"}, "conduction offset": {"bar": "missed, with a mean error in a change of 0.70 eV, against a bar of 0.35 and 1.42 for predicting no change", "least_change_taken_as_resolved": "0.95 eV"}}}, "known_limit": "Our DFT code often warns that a k-mesh, which is shifted off Γ, lacks the crystal's symmetry. For 107 bulk crystals with that warning, the HSE06 gaps were within 0.1 eV of VASP's. Its effect on the slabs is untested.", "warnings": ["Nothing tests how far the two crystals would react in time, or whether this interface could be grown. Other faces, endings or oxygen contents can give very different values."], "caution": "Some of these results are doubtful; see the notes after them.", "substrate": {"formula": "Ga2O3", "space_group": "R-3c", "lattice_lengths_A": [4.985, 4.985, 13.421], "face": "(0001)", "cells_in_the_ending": 1, "outer_planes_before_relaxing": "Ga, O₃ at 0.8 Å, Ga at 1.6 Å, Ga at 2.2 Å", "on_the_relaxed_bare_face": "each element's outermost atom lies at a depth of 0.0 Å for Ga and 0.1 Å for O", "hse06_gap_eV": 4.63, "r2scan_rvv10_gap_without_spin_orbit_coupling_eV": 3.53, "spin_orbit_coupling_included": true, "bare_ionisation_energy_eV": 7.95, "bare_electron_affinity_eV": 3.32}, "film": {"formula": "AlSb", "space_group": "F-43m", "lattice_lengths_A": [6.165, 6.165, 6.165], "face": "(111)B", "cells_in_the_ending": 4, "outer_planes_before_relaxing": "Al, Sb₄ at 2.7 Å", "on_the_relaxed_bare_face": "each element's outermost atom lies at a depth of 0.0 Å for Al and 0.8 Å for Sb", "note": "The lattice lengths are the unstrained crystal's, and the bare levels the strained film's.", "hse06_gap_eV": 1.55, "r2scan_rvv10_gap_without_spin_orbit_coupling_eV": 1.45, "spin_orbit_coupling_included": true, "bare_ionisation_energy_eV": 4.77, "bare_electron_affinity_eV": 3.21}, "fit": "4 cells of AlSb(111)B on 3 of Ga₂O₃(0001), with [10-1] along [10-10], in 64.6 Å² and 176 atoms; the film is strained by −1.0% and −1.0% in the plane and +0.5% along its normal", "values": {"valence_offset_eV": 3.84, "conduction_offset_eV": 0.76, "work_of_separation_J_per_m2": 1.94, "shortest_distance_across_A": 1.76, "interface_dipole_eV": 0.65, "alignment": "staggered (type II), with the lower conduction edge in Ga₂O₃ and the higher valence edge in AlSb"}, "standard_errors": {}, "definitions": {"valence_offset_eV": "The film's valence edge less the substrate's.", "conduction_offset_eV": "The film's conduction edge less the substrate's.", "work_of_separation_J_per_m2": "The energy to part the interface into two relaxed slabs, with the film still strained.", "shortest_distance_across_A": "The shortest distance between an atom of the substrate and one of the film.", "interface_dipole_eV": "How far joining raises the film's levels against the substrate's, from where a common vacuum level puts them."}, "search": ["the learned potential PET-MAD, with D3's dispersion, relaxed 32 placings of 2 pairs of endings, and has a work of separation of 1.95 J/m² for this one", "Ga₂O₃ ends, before relaxing and in one cell of its face, in Ga, O₃ at 0.8 Å, Ga at 1.6 Å, Ga at 2.2 Å", "AlSb(111)B is made neutral by a partly filled outer plane, and ends, before relaxing and in 4 cells of its face, in Al, Sb₄ at 2.7 Å"], "other_endings": [], "bonding": "shortest distance across 1.76 Å (Al–O, the film's atom first); contacts within 1.17 times their covalent radii and 0.7 Å of both atoms' shortest: Al–O 4.6 per nm² at 1.76 Å, Sb–Ga 4.6 per nm² at 2.67 Å", "structure": {"cell_A": [[0.0, 8.635, 0.0], [-7.478, -4.318, 0.0], [0.0, 0.0, 53.76]], "symbols": "Ga O O O Ga Ga O O O Ga Ga O O O Ga Ga O O O Ga Ga O O O Ga Ga O O O Ga Ga O O O Ga Ga O O O Ga Ga O O O Ga Ga O O O Ga Ga O O O Ga Ga O O O Ga Ga O O O Ga Ga O O O Ga Ga O O O Ga Ga O O O Ga Ga O O O Ga Ga O O O Ga Ga O O O Ga Ga O O O Ga Ga O O O Ga Ga O O O Ga Ga O O O Ga Ga O O O Ga Al Al Al Sb Sb Sb Sb Al Al Al Al Sb Sb Sb Sb Al Al Al Al Sb Sb Sb Sb Al Al Al Al Sb Sb Sb Sb Al Al Al Al Sb Sb Sb Sb Al Al Al Al Sb Sb Sb Sb Al Al Al Al Sb Sb Sb Sb Al", "substrate_atoms": 120, "positions_from_the_learned_potential_A": [[-4.99, 2.88, 6.54], [-3.22, 2.94, 6.68], [-5.92, 4.38, 6.68], [-0.83, 1.32, 6.68], [-2.49, 1.44, 7.57], [-2.49, 4.32, 7.92], [-1.73, 2.78, 8.92], [-4.03, 1.43, 8.92], [-1.72, 0.11, 8.92], [-4.99, 2.88, 9.77], [-2.49, 1.44, 10.34], [-5.74, 1.57, 11.17], [-3.47, 2.88, 11.17], [-5.74, 4.19, 11.17], [-2.49, 4.32, 11.99], [-4.99, 2.88, 12.58], [-4.23, 1.31, 13.4], [-4.01, 4.32, 13.4], [-1.74, 3.01, 13.4], [-2.49, 1.44, 14.23], [-2.49, 4.32, 14.82], [-3.25, 0.13, 15.64], [-0.98, 1.44, 15.64], [-3.25, 2.75, 15.64], [-4.99, 2.88, 16.47], [-2.49, 1.44, 17.05], [-4.24, 4.16, 17.88], [-6.48, 2.86, 17.88], [-4.13, 1.51, 18.04], [-2.53, 4.38, 18.76], [-5.07, 2.93, 19.37], [-3.29, 2.99, 20.18], [-5.97, 4.38, 20.13], [-0.74, 1.36, 20.18], [-2.49, 1.43, 19.69], [-2.45, 4.17, 21.6], [-1.59, 2.83, 22.72], [-4.15, 1.53, 22.73], [-1.74, -0.04, 22.73], [-5.2, 3.08, 23.11], [-0.0, 2.88, 6.54], [-5.71, -1.38, 6.68], [-0.94, 4.38, 6.68], [-3.32, 5.63, 6.68], [-4.99, 5.76, 7.57], [-4.99, 0.0, 7.92], [-4.22, -1.54, 8.92], [-6.53, -2.88, 8.92], [-4.21, 4.42, 8.92], [-0.0, 2.88, 9.77], [-4.99, -2.88, 10.34], [-0.76, 1.57, 11.17], [-5.97, -1.44, 11.17], [-0.76, 4.19, 11.17], [-4.99, -0.0, 11.99], [-0.0, 2.88, 12.58], [-6.72, -3.01, 13.4], [-6.5, -0.0, 13.4], [-4.23, -1.31, 13.4], [-4.99, 5.76, 14.23], [-4.99, -0.0, 14.82], [-5.74, 4.45, 15.64], [-3.47, 5.76, 15.64], [-5.74, -1.57, 15.64], [-0.0, 2.88, 16.47], [-4.99, 5.76, 17.05], [-6.74, -0.13, 17.88], [-1.6, 2.83, 18.03], [-6.74, -2.73, 17.88], [-5.02, -0.06, 18.76], [-7.4, -1.39, 19.37], [-5.69, -1.34, 20.13], [-0.98, 4.29, 20.16], [-3.3, 5.59, 20.13], [-4.99, 5.75, 21.22], [-4.88, 0.12, 21.6], [-4.23, -1.47, 22.4], [-6.59, -2.93, 22.4], [-4.14, 4.4, 22.4], [-7.2, -1.36, 23.11], [-2.49, 7.2, 6.54], [-0.73, 7.26, 6.68], [-3.43, 0.06, 6.68], [-5.82, 1.32, 6.68], [-0.0, 5.76, 7.57], [-0.0, 0.0, 7.92], [-6.71, 2.78, 8.92], [-1.54, 5.75, 8.92], [-6.7, 0.11, 8.92], [-2.49, -1.44, 9.77], [-0.0, 5.76, 10.34], [-3.25, 5.89, 11.17], [-0.98, 7.2, 11.17], [-3.25, -0.13, 11.17], [-0.0, 8.64, 11.99], [-2.49, 7.2, 12.58], [-1.74, 5.63, 13.4], [-1.51, -0.0, 13.4], [-6.72, 3.01, 13.4], [-0.0, 5.76, 14.23], [-0.0, 8.64, 14.82], [-0.76, 4.45, 15.64], [-5.97, 1.44, 15.64], [-0.76, 7.07, 15.64], [-2.49, 7.2, 16.47], [-0.0, 5.76, 17.05], [-1.74, -0.02, 18.04], [-3.98, -1.43, 17.88], [-1.73, 5.91, 17.88], [-7.4, 4.32, 18.76], [-2.49, 7.1, 19.37], [-0.78, 7.34, 20.15], [-3.44, -0.04, 20.18], [-5.71, 1.32, 20.16], [-0.0, 5.76, 21.17], [-0.16, 0.03, 21.6], [-6.78, 2.85, 22.29], [-1.57, 5.65, 22.29], [-6.6, 0.13, 22.29], [-2.56, 6.91, 23.11], [-4.88, 5.6, 47.16], [-1.43, 3.59, 47.17], [-4.88, 1.6, 47.17], [-6.23, -0.72, 47.07], [-2.32, 6.03, 47.21], [-6.54, 3.6, 47.22], [-2.33, 1.15, 47.21], [-6.24, -0.72, 44.37], [-2.5, 5.76, 44.53], [-6.24, 3.6, 44.53], [-2.49, 1.44, 44.53], [-0.02, 5.78, 43.55], [-3.72, -0.72, 43.55], [-0.01, 1.42, 43.55], [-3.74, 3.6, 43.58], [-0.0, 5.75, 40.89], [-3.74, -0.73, 40.89], [-0.0, 1.43, 40.89], [-3.74, 3.59, 40.89], [-1.25, 7.91, 39.99], [-4.99, 1.43, 39.99], [-1.25, 3.59, 39.99], [-4.99, 5.75, 39.99], [-1.25, 7.91, 37.32], [-4.99, 1.43, 37.32], [-1.25, 3.59, 37.32], [-4.99, 5.75, 37.32], [-2.5, 1.43, 36.41], [-6.23, 3.59, 36.41], [-2.5, 5.75, 36.41], [-6.23, -0.73, 36.41], [-2.49, 1.43, 33.74], [-6.23, 3.59, 33.74], [-2.49, 5.75, 33.74], [-6.23, -0.73, 33.74], [-3.74, 3.59, 32.83], [-0.0, 1.43, 32.83], [-3.74, -0.73, 32.83], [-0.0, 5.75, 32.83], [-3.74, 3.59, 30.16], [-0.0, 1.43, 30.16], [-3.74, -0.73, 30.16], [-0.0, 5.75, 30.16], [-4.99, 5.75, 29.26], [-1.26, 3.62, 29.25], [-5.0, 1.4, 29.26], [-1.21, 7.91, 29.26], [-4.99, -2.88, 26.58], [-1.35, 3.71, 26.57], [-5.04, 1.3, 26.57], [-1.1, 7.94, 26.57], [-6.39, -0.84, 25.63], [-2.53, 5.95, 25.63], [-6.05, 3.53, 25.63], [-2.49, 1.44, 25.92], [-2.49, 1.44, 23.3]], "relaxed_positions_A": [[-4.99, 2.88, 6.54], [-3.22, 2.94, 6.68], [-5.92, 4.38, 6.68], [-0.83, 1.32, 6.68], [-2.49, 1.44, 7.57], [-2.49, 4.32, 7.92], [-1.73, 2.78, 8.92], [-4.03, 1.43, 8.92], [-1.72, 0.11, 8.92], [-4.99, 2.88, 9.77], [-2.49, 1.44, 10.34], [-5.74, 1.57, 11.17], [-3.47, 2.88, 11.17], [-5.74, 4.19, 11.17], [-2.49, 4.32, 11.99], [-4.99, 2.88, 12.58], [-4.23, 1.31, 13.4], [-4.01, 4.32, 13.4], [-1.74, 3.01, 13.4], [-2.49, 1.44, 14.23], [-2.49, 4.32, 14.82], [-3.25, 0.13, 15.64], [-0.98, 1.44, 15.64], [-3.25, 2.75, 15.64], [-4.99, 2.88, 16.47], [-2.49, 1.44, 17.05], [-4.23, 4.16, 17.85], [-6.48, 2.86, 17.86], [-4.15, 1.52, 17.99], [-2.53, 4.38, 18.75], [-5.07, 2.92, 19.36], [-3.29, 3.0, 20.14], [-5.97, 4.38, 20.09], [-0.74, 1.35, 20.14], [-2.49, 1.44, 19.72], [-2.45, 4.17, 21.6], [-1.59, 2.82, 22.68], [-4.15, 1.53, 22.69], [-1.75, -0.04, 22.68], [-5.2, 3.08, 23.13], [-0.0, 2.88, 6.54], [-5.71, -1.38, 6.68], [-0.94, 4.38, 6.68], [-3.32, 5.63, 6.68], [-4.99, 5.76, 7.57], [-4.99, 0.0, 7.92], [-4.22, -1.54, 8.92], [-6.53, -2.88, 8.92], [-4.21, 4.42, 8.92], [-0.0, 2.88, 9.77], [-4.99, -2.88, 10.34], [-0.76, 1.57, 11.17], [-5.97, -1.44, 11.17], [-0.76, 4.19, 11.17], [-4.99, 0.0, 11.99], [0.0, 2.88, 12.58], [-6.72, -3.01, 13.4], [-6.5, 0.0, 13.4], [-4.23, -1.31, 13.4], [-4.99, 5.76, 14.23], [-4.99, 0.0, 14.82], [-5.74, 4.45, 15.64], [-3.47, 5.76, 15.64], [-5.74, -1.57, 15.64], [0.0, 2.88, 16.47], [-4.99, 5.76, 17.05], [-6.74, -0.13, 17.86], [-1.59, 2.83, 17.99], [-6.74, -2.73, 17.85], [-5.02, -0.06, 18.75], [-7.39, -1.39, 19.36], [-5.68, -1.34, 20.09], [-0.99, 4.29, 20.13], [-3.31, 5.59, 20.09], [-4.99, 5.76, 21.2], [-4.88, 0.12, 21.6], [-4.21, -1.47, 22.35], [-6.59, -2.92, 22.35], [-4.15, 4.38, 22.35], [-7.2, -1.35, 23.13], [-2.49, 7.2, 6.54], [-0.73, 7.26, 6.68], [-3.43, 0.06, 6.68], [-5.82, 1.32, 6.68], [-0.0, 5.76, 7.57], [-0.0, 0.0, 7.92], [-6.71, 2.78, 8.92], [-1.54, 5.75, 8.92], [-6.7, 0.11, 8.92], [-2.49, -1.44, 9.77], [-0.0, 5.76, 10.34], [-3.25, 5.89, 11.17], [-0.98, 7.2, 11.17], [-3.25, -0.13, 11.17], [0.0, 8.64, 11.99], [-2.49, 7.2, 12.58], [-1.74, 5.63, 13.4], [-1.51, 0.0, 13.4], [-6.72, 3.01, 13.4], [0.0, 5.76, 14.23], [0.0, 8.64, 14.82], [-0.76, 4.45, 15.64], [-5.97, 1.44, 15.64], [-0.76, 7.07, 15.64], [-2.49, 7.2, 16.47], [0.0, 5.76, 17.05], [-1.73, -0.04, 17.99], [-3.98, -1.43, 17.85], [-1.73, 5.9, 17.86], [-7.41, 4.32, 18.75], [-2.49, 7.1, 19.36], [-0.78, 7.35, 20.13], [-3.45, -0.04, 20.14], [-5.71, 1.31, 20.13], [-0.0, 5.76, 21.16], [-0.16, 0.03, 21.6], [-6.77, 2.85, 22.25], [-1.58, 5.66, 22.26], [-6.61, 0.12, 22.25], [-2.56, 6.91, 23.13], [-4.88, 5.61, 47.18], [-1.42, 3.61, 47.18], [-4.88, 1.61, 47.19], [-6.22, -0.71, 47.09], [-2.32, 6.04, 47.23], [-6.54, 3.61, 47.23], [-2.32, 1.17, 47.23], [-6.23, -0.7, 44.38], [-2.49, 5.77, 44.55], [-6.23, 3.61, 44.55], [-2.49, 1.45, 44.54], [-0.01, 5.79, 43.56], [-3.71, -0.7, 43.56], [-0.01, 1.44, 43.56], [-3.74, 3.61, 43.59], [0.0, 5.76, 40.91], [-3.73, -0.71, 40.91], [0.0, 1.45, 40.91], [-3.73, 3.6, 40.91], [-1.24, 7.92, 40.0], [-4.98, 1.44, 40.0], [-1.24, 3.6, 40.0], [-4.98, 5.76, 40.0], [-1.24, 7.92, 37.33], [-4.98, 1.45, 37.33], [-1.24, 3.6, 37.33], [-4.98, 5.76, 37.33], [-2.49, 1.44, 36.42], [-6.23, 3.6, 36.42], [-2.49, 5.76, 36.42], [-6.23, -0.71, 36.42], [-2.49, 1.45, 33.75], [-6.23, 3.6, 33.75], [-2.49, 5.76, 33.75], [-6.23, -0.71, 33.75], [-3.74, 3.6, 32.84], [0.0, 1.44, 32.84], [-3.74, -0.71, 32.84], [0.0, 5.76, 32.84], [-3.73, 3.6, 30.17], [0.0, 1.45, 30.17], [-3.73, -0.71, 30.17], [0.0, 5.76, 30.17], [-4.98, 5.76, 29.26], [-1.26, 3.63, 29.26], [-5.0, 1.42, 29.26], [-1.21, 7.92, 29.27], [-4.99, -2.87, 26.6], [-1.36, 3.72, 26.6], [-5.02, 1.28, 26.6], [-1.08, 7.94, 26.6], [-6.41, -0.85, 25.63], [-2.53, 5.97, 25.63], [-6.03, 3.52, 25.63], [-2.48, 1.43, 25.89], [-2.49, 1.44, 23.28]], "largest_force_eV_per_A": 0.028}, "notes_on_the_results": {"warnings": ["Alone, the slab of AlSb has states deep in its gap, as a face that isn't fully reconstructed does. Its bare levels, the dipole and the work may therefore be far from a real surface's, and so may the line-up where the crystals hardly bond.", "The joined cell has rearranged, moving an atom of Ga in Ga₂O₃ by 1.2 Å, and another search could end elsewhere.", "Alone, the slab of AlSb has rearranged, moving an atom of Al by 2.9 Å. Its bare levels are that slab's, and the work is measured against it."]}, "run_times": ["structure search with the learned potential PET-MAD and D3 (176 atoms): 439 s on 16 vCPUs (Intel Xeon).", "r²SCAN+rVV10 potentials and edges of a bulk crystal in our DFT code, 2 runs (2 to 10 atoms): 5 to 8 s each on 16 vCPUs (AMD EPYC).", "HSE06 band edges of a bulk crystal in our DFT code, 2 runs (2 to 10 atoms): 7 to 15 s each on 16 vCPUs (AMD EPYC).", "r²SCAN+rVV10 relaxation of a slab in our DFT code, 3 runs (56 to 176 atoms): 31 to 423 s each on 16 vCPUs (AMD EPYC, Intel Xeon).", "r²SCAN+rVV10 single point of a slab in our DFT code, 3 runs (56 to 176 atoms): 59 to 331 s each on 16 vCPUs (AMD EPYC, Intel Xeon)."]}